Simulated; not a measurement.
{"series": "Slip in C49 HfSi2", "what_changes": "the fault or slip", "about": "These values are gathered from the members' own records, and the series may have further members that aren't given here. A pair of members is compared in the methods that have both. The methods disagree on it if two put it in opposite orders, each by more than any stated margin, and it's otherwise too close to tell if one is within that margin. Signs are counted likewise. A percentage is null where the mean size is within the margin. Agreement between methods doesn't show that they're right.", "quantities": [{"quantity": "the highest energy on the straight path, in mJ/m²", "methods_and_checks": ["r²SCAN relaxed a member in the DFT code, with plane waves and PAW, and any other functional is a single point on that structure, scaled to its own volume but for HSE06 and TASK. The energy of slip hasn't been checked against measurements."], "members": [{"member": "slip by [0 0 1] on (0 1 0)", "r2SCAN": 1970.0, "PBEsol": 2220.0, "RPBE": 1775.0, "LDA": 2308.0}, {"member": "slip by [1 0 -1] on (0 1 0)", "r2SCAN": 1544.0, "PBEsol": 1543.0, "RPBE": 1306.0, "LDA": 1605.0}, {"member": "slip by [1 0 0] on (0 0 1)", "r2SCAN": 1859.0, "PBEsol": 1946.0, "RPBE": 1653.0, "LDA": 2017.0}, {"member": "slip by [1 0 0] on (0 1 0)", "r2SCAN": 1918.0, "PBEsol": 1982.0, "RPBE": 1683.0, "LDA": 2111.0}], "agreement": {"margin": 5.0, "all methods": {"on_each_member's_sign": {"agree": 4, "disagree": 0}, "on_each_pair's_order": {"agree": 6, "disagree": 0}}, "PBEsol against r2SCAN": {"on_each_member's_sign": {"agree": 4, "disagree": 0}, "on_each_pair's_order": {"agree": 6, "disagree": 0}, "mean_difference": 100.0, "mean_absolute_difference_as_percent_of_the_mean_size": 5.5, "mean_absolute_difference_in_changes_between_members_as_percent_of_their_mean_size": 58.0}, "RPBE against r2SCAN": {"on_each_member's_sign": {"agree": 4, "disagree": 0}, "on_each_pair's_order": {"agree": 6, "disagree": 0}, "mean_difference": -218.0, "mean_absolute_difference_as_percent_of_the_mean_size": 12.0, "mean_absolute_difference_in_changes_between_members_as_percent_of_their_mean_size": 11.8}, "LDA against r2SCAN": {"on_each_member's_sign": {"agree": 4, "disagree": 0}, "on_each_pair's_order": {"agree": 6, "disagree": 0}, "mean_difference": 188.0, "mean_absolute_difference_as_percent_of_the_mean_size": 10.3, "mean_absolute_difference_in_changes_between_members_as_percent_of_their_mean_size": 64.8}}}, {"quantity": "the highest energy on the path that relaxes sideways, in mJ/m²", "methods_and_checks": ["r²SCAN relaxed a member in the DFT code, with plane waves and PAW, and any other functional is a single point on that structure, scaled to its own volume but for HSE06 and TASK. The energy of slip hasn't been checked against measurements."], "members": [{"member": "slip by [1 0 -1] on (0 1 0)", "r2SCAN": 1490.0, "PBEsol": 1477.0, "RPBE": 1253.0, "LDA": 1536.0}, {"member": "slip by [1 0 0] on (0 0 1)", "r2SCAN": 1375.0, "PBEsol": 1390.0, "RPBE": 1209.0, "LDA": 1452.0}], "agreement": {"margin": 5.0, "all methods": {"on_each_member's_sign": {"agree": 2, "disagree": 0}, "on_each_pair's_order": {"agree": 1, "disagree": 0}}, "PBEsol against r2SCAN": {"on_each_member's_sign": {"agree": 2, "disagree": 0}, "on_each_pair's_order": {"agree": 1, "disagree": 0}, "mean_difference": 1.0, "mean_absolute_difference_as_percent_of_the_mean_size": 1.0, "mean_absolute_difference_in_changes_between_members_as_percent_of_their_mean_size": 24.3}, "RPBE against r2SCAN": {"on_each_member's_sign": {"agree": 2, "disagree": 0}, "on_each_pair's_order": {"agree": 1, "disagree": 0}, "mean_difference": -202.0, "mean_absolute_difference_as_percent_of_the_mean_size": 14.1, "mean_absolute_difference_in_changes_between_members_as_percent_of_their_mean_size": 61.7}, "LDA against r2SCAN": {"on_each_member's_sign": {"agree": 2, "disagree": 0}, "on_each_pair's_order": {"agree": 1, "disagree": 0}, "mean_difference": 61.5, "mean_absolute_difference_as_percent_of_the_mean_size": 4.3, "mean_absolute_difference_in_changes_between_members_as_percent_of_their_mean_size": 27.0}}}]}